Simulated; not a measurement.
{"series": "Adsorption of Si2H6 on hydroxylated HfO₂", "what_changes": "its form and face", "about": "These values are gathered from the members' own records, and the series may have further members that aren't given here. A pair of members is compared in the methods that have both. The methods disagree on it if two put it in opposite orders, each by more than any stated margin, and it's otherwise too close to tell if one is within that margin. Signs are counted likewise. A percentage is null where the mean size is within the margin. Agreement between methods doesn't show that they're right.", "quantities": [{"quantity": "adsorption energy, in eV", "methods_and_checks": ["Plane-wave PAW DFT, with one adsorbate in a periodic slab's cell. A learned potential proposed the poses, r²SCAN+rVV10 relaxed the best, and the other functionals took its lowest structure, which they relaxed again on metals and left as it was elsewhere, so another form may be lower in them. Each value is for the lowest structure found in which the adsorbate stays whole, counted from the clean slab and the free adsorbate, and is negative for binding. A member that reacted in every start, or in effect in its lowest structure, is missing. Reactions weren't searched for and no barrier was calculated, so a member with no remark on a lower product may be only metastable too. Members can also differ in their cell, as each one's coverage shows, and unlike surfaces in their slab's thickness and in how fully they're ended."], "members": [{"member": "hydroxylated monoclinic HfO₂(-111), with 2.3 terminal OH and 2.3 bridging OH per nm²", "note": "0.8 per nm²; Si bonded to the surface's O at 1.72 Å; its class is unchecked against measurements", "r²SCAN+rVV10": -0.75, "rev-vdW-DF2": -0.47, "RPBE-D3": -0.31, "HSE06-D3": -0.97, "ωB97M-V": -0.7}, {"member": "hydroxylated monoclinic HfO₂(001), with 7.6 bridging OH per nm²", "note": "0.9 per nm²; H partly bonded to the surface's Hf at 2.50 Å; its class is unchecked against measurements", "r²SCAN+rVV10": -0.5, "rev-vdW-DF2": -0.41, "RPBE-D3": -0.45, "HSE06-D3": -0.62, "ωB97M-V": -0.56}, {"member": "amorphous HfO₂ with 6.7 OH per nm²", "note": "0.8 per nm²; H partly bonded to the surface's Hf at 2.54 Å, reaching below the outermost atoms; its class is unchecked against measurements", "r²SCAN+rVV10": -0.6, "rev-vdW-DF2": -0.5, "RPBE-D3": -0.62, "HSE06-D3": -0.79, "ωB97M-V": -0.68}], "agreement": {"margin": 0.05, "all methods": {"on_each_member's_sign": {"agree": 3, "disagree": 0}, "on_each_pair's_order": {"agree": 1, "disagree": 2}}, "rev-vdW-DF2 against r²SCAN+rVV10": {"on_each_member's_sign": {"agree": 3, "disagree": 0}, "on_each_pair's_order": {"agree": 2, "disagree": 0, "too_close_to_tell": 1}, "mean_difference": 0.157, "mean_absolute_difference_as_percent_of_the_mean_size": 25.4, "mean_absolute_difference_in_changes_between_members_as_percent_of_their_mean_size": 76.0}, "RPBE-D3 against r²SCAN+rVV10": {"on_each_member's_sign": {"agree": 3, "disagree": 0}, "on_each_pair's_order": {"agree": 1, "disagree": 2}, "mean_difference": 0.157, "mean_absolute_difference_as_percent_of_the_mean_size": 27.6, "mean_absolute_difference_in_changes_between_members_as_percent_of_their_mean_size": 184.0}, "HSE06-D3 against r²SCAN+rVV10": {"on_each_member's_sign": {"agree": 3, "disagree": 0}, "on_each_pair's_order": {"agree": 3, "disagree": 0}, "mean_difference": -0.177, "mean_absolute_difference_as_percent_of_the_mean_size": 28.6, "mean_absolute_difference_in_changes_between_members_as_percent_of_their_mean_size": 40.0}, "ωB97M-V against r²SCAN+rVV10": {"on_each_member's_sign": {"agree": 3, "disagree": 0}, "on_each_pair's_order": {"agree": 2, "disagree": 0, "too_close_to_tell": 1}, "mean_difference": -0.03, "mean_absolute_difference_as_percent_of_the_mean_size": 10.3, "mean_absolute_difference_in_changes_between_members_as_percent_of_their_mean_size": 52.0}}}]}